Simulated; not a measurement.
{"film": "amorphous In–Sn–Zn oxide (In:Sn:Zn = 1:1:1)", "defect": "an oxygen vacancy", "series": "Oxygen vacancies in amorphous In–Sn–Zn oxide (In:Sn:Zn = 1:1:1), from site to site", "method": "Plane-wave PAW DFT in our DFT code, at the one k-point (¼, ¼, ¼) and at the film's own fixed lattice. r²SCAN found the structures, with the middle of a smooth cutoff at 330 eV in the searches and then at 540 eV. HSE06, DD-PBE0 and HISS are single points at those structures, at 510 eV. DD-PBE0 has 1/ε∞ = 0.256 of exact exchange, by the film's calculated ε∞, and HISS is a double range-separated hybrid. An even number of electrons was relaxed without spin, and then tested for a lower magnetic state in r²SCAN, but in the hybrids only at saddles with a narrow gap. \"HSE06, relaxed\" is no single point, but has each structure converged again in HSE06. At each charge DFT relaxed starting structures about the site, and for a full shell that stayed there a learned potential proposed more. The lowest form at the site was taken, which needn't be the lowest in the cell. Where hops were searched, it then settled, step by step, into any lower minimum that it reaches with its electrons kept, either over less than 0.2 eV or, if that minimum is no hop away, by a way no higher than its lowest hop. Values are for the settled form unless they say otherwise. A vacancy lies at that O site of the perfect film which is left over when all O are matched to those by the least movement, so it can move while trapped electrons stay on some of the same metals. An ionised one often settles at another site, and its main level then includes that move. Annealing, which wasn't done, would let an ionised one find lower sites and the glass close up further about it, and so raise its levels. Where no other start held two electrons, some moved metals or an O by 1 to 3 Å to make room for them, and how fast such a form arises is unknown. A hop moves an O or H by over 1.5 Å to another site, or changes what an H is bonded to. It keeps any trapped electrons at every minimum and saddle on its way, and in r²SCAN has a barrier back of at least 0.15 eV. Its barrier is r²SCAN's highest saddle over the start, with no zero-point energy or correction for images. Where it has several, those within 0.1 eV of that one were tested too, and some lower ones, as where its prefactor is large. Its rate adds the waiting time over any of them that lengthens the wait by a quarter or more in some method. An untested one may still be the slowest. A rate is along that one way, and counts no time in any minimum but the start. A hop's end may fall further. A single hop may be undone, so these aren't the activation energies of diffusion. Climbing-image nudged elastic bands (NEBs) ran towards the likeliest neighbouring minima. A saddle was sought at each hump, and any that converged was relaxed down both sides, until saddles, or NEBs with no hump, joined the two ends, or a few rounds had run. The lowest hops found are given, with each sort of end in turn. Rates are from harmonic transition-state theory with quantum modes and no thermal expansion, times Skodje and Truhlar's tunnelling factor for a parabolic barrier. A prefactor is one saddle's rate divided by exp(−barrier/kT), so it includes the zero-point energy, which the barrier leaves out. Every method's rate has r²SCAN's prefactor, in which any other mode within 15 cm⁻¹ of zero counts as 15. The modes are the whole cell's, at the lower cutoff. Structures and charges are r²SCAN's. A metal counts as bonded to O and to H within 2.65 and 2.45 Å for In, 2.6 and 2.35 Å for Sn and 2.5 and 2.25 Å for Zn. A bond to O is broken or made if it passes that by 0.15 Å on both sides. Coordinates are in Å from the O, the vacant site, the H or the middle of two H.", "film's_making": "The film is modelled by 6 cubic and periodic cells of 150 atoms, with no surface and no hydrogen of their own. They're fully oxidised (In at +3, Sn at +4, Zn at +2), so no cation dopes them, and they have no carriers. A learned potential cooled each from a melt, at 30 K/ps from 1,900 to 700 K, at no pressure. Its cations began mixed at random, and cells so small can't show whether they would separate. 1 more of this film's cells was dropped for beginning to crystallise. r²SCAN relaxed the cells to zero pressure, though a cube keeps a shear stress, mostly of 1 to 2 GPa, and aged them: it put a vacancy (neutral, and +2) or a proton at each O, or a hydride beside each metal atom, relaxed, undid that and relaxed again, and kept forms that were over 0.04 eV lower with no O–O or metal–metal bond. A wider search can still find lower ones. A sputtered or ALD film isn't made so, and its structure may differ.", "known_errors": "A random sample of defects was repeated, across some tens of amorphous oxides of In or Sn with various other cations. At the same structures, 55 r²SCAN barriers differed in VASP by 0.04 eV (root mean square; 5% of their mean). Against the RPA at the same structures, 227 barriers differed by 14% of their mean in r²SCAN, 8% in HSE06, 7% in DD-PBE0 and 18% in HISS (root mean squares). On average r²SCAN's were 7% lower, and HISS's 7% higher. The following tests are of the same methods in amorphous In–Ga–Zn oxides, and not in this film. At 34 sites r²SCAN's search was repeated with twice the effort and another seed. Of their 50 lowest barriers, 37 stayed within 0.05 eV. The rest moved by a median of 24%, and three several-fold, mostly as the defect began in another form. At the full cutoff and with opposite finite differences, 12 hops' r²SCAN prefactors moved by 0.08 of a decade (root mean square; 20%), but the harmonic approximation itself wasn't tested. Converged again in cells eight times as large, in r²SCAN at the lower cutoff, 61 barriers moved by 0.10 eV (root mean square; 12% of their mean), and most where the defect rearranges the film widely. Nine more had saddles whose filled level lay over r²SCAN's conduction edge or within 0.3 eV of it, and at least four of those ionised. Even with their electrons kept at the defect, the nine fell by 25% on average (17% in HSE06 at those structures), and two by over 75%. ", "lab_check": "Nothing that this method gives for defects in this film has been checked against measurements. Against six measured amorphous oxides with Sn or Mg, HSE06's gaps were on average 31% too narrow, and HISS's and DD-PBE0's 12 and 15% off (root mean squares). What follows is of the same method in oxides of In, Ga and Zn alone. We found no measured barrier or rate that is known to be this defect's, so these values are unchecked. Models of films' anneals and transistors' drift that were built on like calculations have missed their tests against measurements.", "cell": {"atoms": "In20 Sn20 Zn20 O90", "side_Å": 12.4, "film's_density_g/cm³": 6.49}, "site": "cell 2, site 61 (Sn2Zn), an O that was chosen at random, apart from its cell's others", "charges": [{"charge": "+2", "start": {"vacant_O_site_in_the_perfect_film,_which_isn't_the_chosen_one": {"its_metals_(and_how_many_O_each_has)": "Zn at 2.08 Å (5 O), In at 2.15 Å (6 O), In at 2.19 Å (6 O), Zn at 2.20 Å (5 O)", "Bader_charge_e": -1.27, "electron's_potential_energy_over_the_mean_at_O_eV": 0.79}}, "search": "21 relaxations at neighbouring places, 36 NEBs and 43 saddles", "hops": [{"hop": "the vacancy moves", "saddles_on_the_way": 2, "film's_change": {"furthest_move": "O by 1.95 Å", "move_over_0.5_Å": "9 O, 2 Zn and 1 In", "bonds_broken": "2 In–O, 1 Sn–O and 4 Zn–O", "bonds_made": "4 In–O, 1 Sn–O and 3 Zn–O"}, "saddle": {"its_unstable_mode_moves_most": "O", "moving_O's_metals": "In at 1.99 Å (5 O), In at 2.04 Å (6 O)", "atoms_within_3.5_Å_of_the_moving_O_xyz": "O 0.00 0.00 0.00; In 1.77 0.44 -0.80; In -1.67 1.01 0.59; Zn 0.09 -2.21 -1.21; O -1.46 -0.52 2.17; O 2.01 -1.77 -0.69; In 0.50 -0.52 2.86; O -2.90 -0.52 -0.68; Zn -1.35 -2.41 1.42; O 1.11 2.57 -1.43; O 2.36 -0.61 2.00; O 0.57 -2.61 1.94; O -1.71 1.71 -2.43; O -1.37 -3.16 -0.36; Zn -2.31 -0.15 -2.62", "imaginary_wavenumber_cm⁻¹": 108}, "end": {"metals_about_the_emptied_site": "In3Zn"}, "end_over_the_start_eV": {"r²SCAN": 0.97, "HSE06": 1.17, "DD-PBE0": 1.19, "HISS": 1.51, "HSE06, relaxed": 1.18}, "barrier_eV": {"r²SCAN": 1.23, "HSE06": 1.27, "DD-PBE0": 1.28, "HISS": 1.41, "HSE06, relaxed": 1.26}, "barrier's_range_across_methods": {"eV": 0.18, "percent_of_their_mean": 14}, "zero-point_change_eV": -0.04, "rates": {"100 °C": {"prefactor_THz": 130.0, "log10_of_the_rate_per_second": {"r²SCAN": -2.5, "HSE06": -3.0, "DD-PBE0": -3.2, "HISS": -5.0, "HSE06, relaxed": -2.9}, "range_in_decades": 2.5}, "250 °C": {"prefactor_THz": 120.0, "log10_of_the_rate_per_second": {"r²SCAN": 2.2, "HSE06": 1.9, "DD-PBE0": 1.8, "HISS": 0.5, "HSE06, relaxed": 2.0}, "range_in_decades": 1.8}, "400 °C": {"prefactor_THz": 120.0, "log10_of_the_rate_per_second": {"r²SCAN": 4.9, "HSE06": 4.6, "DD-PBE0": 4.5, "HISS": 3.5, "HSE06, relaxed": 4.7}, "range_in_decades": 1.4}}, "notes": ["In HISS there is little or no barrier back, so the end wouldn't last."]}, {"hop": "the vacancy moves", "saddles_on_the_way": 1, "film's_change": {"furthest_move": "O by 2.06 Å", "move_over_0.5_Å": "2 O", "bonds_broken": "1 Sn–O and 1 Zn–O", "bonds_made": "1 In–O"}, "saddle": {"its_unstable_mode_moves_most": "O", "moving_O's_metals": "Zn at 1.86 Å (4 O), In at 2.00 Å (5 O)", "atoms_within_3.5_Å_of_the_moving_O_xyz": "O 0.00 0.00 0.00; Zn -0.40 -1.53 -0.97; In 1.33 1.48 -0.20; O 0.29 1.99 1.60; In -1.77 1.73 1.03; Zn -1.54 -1.67 1.77; O 0.37 -1.84 2.34; O -1.68 0.18 2.51; O -1.75 -2.49 0.04; O -3.08 0.40 -0.22; O -1.52 -1.02 -2.58; In 0.32 0.37 3.14; O 1.00 -2.07 -2.28; Zn -2.60 0.59 -2.20; O 2.31 -0.04 2.59; Sn 2.30 -1.96 1.74", "imaginary_wavenumber_cm⁻¹": 126}, "end": {"metals_about_the_emptied_site": "InSnZn"}, "end_over_the_start_eV": {"r²SCAN": 1.28, "HSE06": 1.31, "DD-PBE0": 1.31, "HISS": 1.34}, "barrier_eV": {"r²SCAN": 1.44, "HSE06": 1.49, "DD-PBE0": 1.49, "HISS": 1.55, "HSE06, relaxed": 1.49}, "barrier's_range_across_methods": {"eV": 0.12, "percent_of_their_mean": 8}, "zero-point_change_eV": 0.0, "rates": {"100 °C": {"prefactor_THz": 12.0, "log10_of_the_rate_per_second": {"r²SCAN": -6.3, "HSE06": -7.1, "DD-PBE0": -7.1, "HISS": -7.9, "HSE06, relaxed": -7.1}, "range_in_decades": 1.6}, "250 °C": {"prefactor_THz": 13.0, "log10_of_the_rate_per_second": {"r²SCAN": -0.7, "HSE06": -1.2, "DD-PBE0": -1.3, "HISS": -1.8, "HSE06, relaxed": -1.2}, "range_in_decades": 1.1}, "400 °C": {"prefactor_THz": 14.0, "log10_of_the_rate_per_second": {"r²SCAN": 2.4, "HSE06": 2.0, "DD-PBE0": 2.0, "HISS": 1.5, "HSE06, relaxed": 2.0}, "range_in_decades": 0.9}}, "notes": ["At the end, relaxing in HSE06 led to another structure, with a move of 0.5 Å, so that has no value."]}, {"hop": "the vacancy moves", "saddles_on_the_way": 2, "film's_change": {"furthest_move": "O by 2.46 Å", "move_over_0.5_Å": "4 O and 1 Zn", "bonds_broken": "1 In–O, 1 Sn–O and 2 Zn–O", "bonds_made": "2 In–O and 2 Zn–O"}, "saddle": {"its_unstable_mode_moves_most": "O", "moving_O's_metals": "Zn at 1.94 Å (4 O), Zn at 1.97 Å (4 O), In at 2.16 Å (6 O)", "atoms_within_3.5_Å_of_the_moving_O_xyz": "O 0.00 0.00 0.00; Zn 0.48 -1.84 0.39; Zn -1.74 0.35 -0.86; In 1.83 0.84 0.77; O -2.57 -0.05 0.97; O 1.04 1.02 -2.36; O 2.29 -1.32 1.03; O -1.42 2.28 -1.04; In -1.31 1.41 2.23; O 1.36 -2.36 -1.31; O 0.81 1.39 2.56; Sn 0.95 -1.09 -2.80; O -1.06 -2.76 1.14; O 1.35 2.98 0.04; Sn 0.33 2.90 -1.85", "imaginary_wavenumber_cm⁻¹": 90}, "end": {"metals_about_the_emptied_site": "SnZn3"}, "end_over_the_start_eV": {"r²SCAN": 1.26, "HSE06": 1.32, "DD-PBE0": 1.33, "HISS": 1.46, "HSE06, relaxed": 1.33}, "barrier_eV": {"r²SCAN": 1.48, "HSE06": 1.53, "DD-PBE0": 1.54, "HISS": 1.67, "HSE06, relaxed": 1.53}, "barrier's_range_across_methods": {"eV": 0.19, "percent_of_their_mean": 12}, "zero-point_change_eV": -0.02, "rates": {"100 °C": {"prefactor_THz": 16.0, "log10_of_the_rate_per_second": {"r²SCAN": -6.9, "HSE06": -7.5, "DD-PBE0": -7.6, "HISS": -9.4, "HSE06, relaxed": -7.5}, "range_in_decades": 2.5}, "250 °C": {"prefactor_THz": 15.0, "log10_of_the_rate_per_second": {"r²SCAN": -1.1, "HSE06": -1.6, "DD-PBE0": -1.7, "HISS": -2.9, "HSE06, relaxed": -1.5}, "range_in_decades": 1.8}, "400 °C": {"prefactor_THz": 15.0, "log10_of_the_rate_per_second": {"r²SCAN": 2.1, "HSE06": 1.7, "DD-PBE0": 1.6, "HISS": 0.7, "HSE06, relaxed": 1.7}, "range_in_decades": 1.4}}}]}, {"charge": "0", "start": {"vacant_O_site_in_the_perfect_film": {"its_metals_(and_how_many_O_each_has)": "Zn at 1.97 Å (5 O), Sn at 2.01 Å (5 O), Sn at 2.03 Å (6 O)", "Bader_charge_e": -1.28, "electron's_potential_energy_over_the_mean_at_O_eV": -0.09}, "trapped_electrons": {"of_the_highest_filled_level": "Sn with 4 O has 19% (and gains 0.77 e), Sn with 5 O has 8% (and gains 0.37 e)", "closest_of_those_metals": "Sn–Sn at 3.28 Å, against 3.44 in the perfect film"}}, "search": "14 relaxations at neighbouring places, 16 NEBs and 14 saddles", "ionising": "It can give electrons to the conduction band. In r²SCAN the lowest such way found has its top 0.28 eV over the start. That is only an upper bound, and has no rate, since the band lies well over its true edge at this k-point. That way is lower than any hop that was found at this charge, so in r²SCAN it would probably ionise first.", "hops": [{"hop": "the vacancy moves", "saddles_on_the_way": 1, "film's_change": {"furthest_move": "O by 2.18 Å", "move_over_0.5_Å": "3 O, 1 Sn and 1 Zn", "bonds_broken": "1 In–O, 2 Sn–O and 2 Zn–O", "bonds_made": "2 In–O, 2 Sn–O and 1 Zn–O"}, "saddle": {"its_unstable_mode_moves_most": "Sn", "moving_O's_metals": "Zn at 1.94 Å (4 O), Sn at 2.11 Å (5 O), In at 2.30 Å (7 O)", "atoms_within_3.5_Å_of_the_moving_O_xyz": "O 0.00 0.00 0.00; Zn 0.99 -0.93 -1.39; Sn -0.03 2.07 -0.42; In 1.53 0.14 1.70; O -0.69 0.58 2.44; O 2.54 -1.00 0.11; O 1.36 2.20 1.08; Sn -1.66 -1.07 2.04; O -1.87 2.13 0.35; O -0.37 -0.88 -2.92", "imaginary_wavenumber_cm⁻¹": 91}, "end": {"trapped_electrons": {"of_the_highest_filled_level": "Sn with 5 O has 25% (and gains 0.89 e)"}, "metals_about_the_emptied_site": "InSnZn2"}, "end_over_the_start_eV": {"r²SCAN": 0.92, "HSE06": 0.86, "DD-PBE0": 0.87, "HISS": 0.81, "HSE06, relaxed": 0.82}, "barrier_eV": {"r²SCAN": 1.31, "HSE06": 1.36, "DD-PBE0": 1.37, "HISS": 1.49, "HSE06, relaxed": 1.36}, "barrier's_range_across_methods": {"eV": 0.18, "percent_of_their_mean": 13}, "zero-point_change_eV": -0.04, "rates": {"100 °C": {"prefactor_THz": 97.0, "log10_of_the_rate_per_second": {"r²SCAN": -3.7, "HSE06": -4.4, "DD-PBE0": -4.5, "HISS": -6.2, "HSE06, relaxed": -4.4}, "range_in_decades": 2.5}, "250 °C": {"prefactor_THz": 93.0, "log10_of_the_rate_per_second": {"r²SCAN": 1.3, "HSE06": 0.9, "DD-PBE0": 0.8, "HISS": -0.4, "HSE06, relaxed": 0.8}, "range_in_decades": 1.7}, "400 °C": {"prefactor_THz": 91.0, "log10_of_the_rate_per_second": {"r²SCAN": 4.1, "HSE06": 3.8, "DD-PBE0": 3.7, "HISS": 2.8, "HSE06, relaxed": 3.8}, "range_in_decades": 1.4}}, "notes": ["At the end, in r²SCAN, the highest filled level lies over the conduction edge or within 0.3 eV of it, so in a larger cell the band may take its electrons."]}], "notes": ["The search went on past any minimum in which its electrons stayed on the same two metals, or in the same lone pair of a Sn, Sb or Ge, and counted that as its own site."]}], "note_on_the_runs": "A run of rough relaxations has up to four, with the time of all and the steps of the longest.", "run_times": ["rough r²SCAN relaxations of a search, in our DFT code, 12 runs (149 atoms): 159 to 1,744 s each on 4 vCPUs (AMD EPYC, Intel Xeon).", "rough r²SCAN bands, with their saddles and descents, in our DFT code, 52 runs (149 atoms): 122 to 5,274 s each on 4 vCPUs (AMD EPYC, Intel Xeon).", "r²SCAN saddle search and single point, in our DFT code, 5 runs (149 atoms): 237 to 616 s each on 8 vCPUs (AMD EPYC, Intel Xeon).", "single points in HSE06, DD-PBE0, HISS, with the search for lower states, in our DFT code, 8 runs (149 atoms): 36 to 97 s each on one H100.", "HSE06 saddle search and single point, in our DFT code, 4 runs (149 atoms): 27 to 35 s each on one H100.", "r²SCAN relaxation and single point, in our DFT code, 4 runs (149 atoms): 301 to 594 s each on 8 vCPUs (Intel Xeon).", "HSE06 relaxation and single point, in our DFT code, 4 runs (149 atoms): 20 to 24 s each on one H100.", "the whole cell's rough r²SCAN force constants, by finite differences, in our DFT code, 6 runs (149 atoms): 128 to 168 s each on one H100."]}